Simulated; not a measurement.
{"property": "nucleation of a metal on a surface: a small cluster", "metal": "Ir", "atoms": 2, "substrate": "hydroxylated monoclinic HfO₂(-111), with 2.3 terminal OH and 2.3 bridging OH per nm²", "series": ["Ir clusters on hydroxylated monoclinic HfO₂(-111), with 2.3 terminal OH and 2.3 bridging OH per nm², by the number of atoms", "Clusters of 2 atoms on hydroxylated monoclinic HfO₂(-111), with 2.3 terminal OH and 2.3 bridging OH per nm², by the metal", "Clusters of 2 Ir atoms, by the substrate"], "slab": "The slab was cut from the bulk crystal, with 3 trilayers, of which the lowest is held. Water was split on it, at places that were sought with the learned potential PET-MAD and ranked in r²SCAN+rVV10. Its back has the same ending, which is held too. Its cell has 126 atoms. A terminal OH can lean over to bridge two Hf at almost no change of energy, so an adsorbate can move it. On the like face of ZrO₂ every OH is bridging.", "method": "Plane-wave PAW DFT, with a dipole correction, a 2×2 k-mesh and 0.03 eV of Gaussian smearing, from which the energies are extrapolated to none. r²SCAN+rVV10 (cutoff 570 eV) chose the structures. PBEsol (510 eV) and rev-vdW-DF2 (510 eV) relaxed those again wherever they give a value, with no wider search. All are on r²SCAN+rVV10's lattice. HSE06+D3(BJ) (510 eV) gives single points on r²SCAN+rVV10's structures. In the DFT code each final energy had a search for lower electronic states with collinear spins, which doesn't try every magnetic order. There is no spin–orbit, zero-point or thermal term, and no vibrations were calculated. The free atom is in each method's lowest state, which needn't be the real atom's.", "search": "The learned potentials PET-MAD-S v1.6.0 and PET-OMat-S v1.0.0 (with D3) and a third one relaxed 486 random, grown and altered starts, some of them as deep as the lone adatom, and any that split or came within 4.3 Å of its periodic image was dropped. r²SCAN+rVV10 at 450 eV on a 1×1 k-mesh shifted off Γ began to relax 16 of their low structures, and went on with 8, of which 3 had the full settings. A potential also chose some of the relaxations' steps, but every structure here ends on DFT's own forces (at most 0.06 eV/Å, or 0.08 in the other relaxed methods). The lone adatom was relaxed from a structure that another search had found.", "definitions": "On the learned potentials most of this metal's clusters break bonds of this surface, so flat and heaped ones aren't compared. The energies are of the lowest structure that was met by relaxing clusters onto the surface, and include any reaction, so the binding against free atoms is only a lower bound. A positive binding is a gain.", "known_errors": "This method missed our own marks against measurements. In r²SCAN+rVV10, dimers' binding on metals had a median error of 47% (0.09 eV; always guessing the measured median gives 34%), too strong in 6 of 14, with the right sign in 10 of 11 changes over 0.1 eV. Lone atoms' binding, nearly all on metals, had a median error of 26% (0.53 eV; always guessing the measured median gives 15%), too strong in 21 of 26, with the right sign in 48 of 62 changes over 0.1 eV. Whether the flat cluster of six is the lower gave the observed wetting in 50 of 59 pairs, and wrongly said 'wets' in 9 and 'does not wet' in 0, while guessing that metals alone are wetted gets 50. No nitride, silica or passivated face was among these. A search of twice the effort from another seed, on 5 random pairs of this sort, ended over 0.1 eV lower for 3 of 10 structures and as much higher for 1 (by at most 0.6 eV, or 4% of that one's binding against free atoms).", "doubts": ["Some of these results are doubtful; see the notes after them."], "energies_eV": {"binding per atom, against lone adatoms": {"r²SCAN+rVV10": 0.31, "PBEsol": 0.5, "rev-vdW-DF2": 0.39, "HSE06+D3(BJ)": 0.26}, "energy per atom over the bulk metal": {"r²SCAN+rVV10": 3.08, "PBEsol": 3.16, "rev-vdW-DF2": 3.1}, "binding per atom, against free atoms": {"r²SCAN+rVV10": 4.5, "PBEsol": 5.21, "rev-vdW-DF2": 4.61, "HSE06+D3(BJ)": 4.11}}, "agreement_on_the_sign": {"binding per atom, against lone adatoms": "all 4 methods agree"}, "structures_in_r²SCAN+rVV10": {"surface_cell_ang": [[11.87, 0.0], [-4.94, 11.03]], "lowest": {"shape": "a line", "distances_between_neighbours_ang": [2.48], "each_atom's_nearest_in_the_slab_ang": ["H 1.62, O 2.01, O 2.04, O 2.16", "O 1.87, H 1.95"], "heights_over_the_clean_slab's_highest_atom_but_H_ang": [-0.01, 0.05], "slab_bonds_parted": {"Hf–O": 2, "H–O": 1}, "largest_move_of_a_slab_atom_but_H_ang": 1.88, "bader_charge_e": 0.51, "atoms'_Hirshfeld_moments_muB": [0.6, 1.0], "moment_of_the_cell_muB": 2.0, "highest_filled_and_lowest_empty_level_on_the_mesh_from_the_vacuum_eV": [-5.16, -4.07], "binding_within_the_cluster_lifted_off_and_frozen_eV": 3.58, "binding_of_that_frozen_cluster_to_the_slab_eV": 5.41, "distance_to_its_periodic_image_ang": 9.8, "atoms_from_its_middle_ang": ["Ir -0.83 0.92 -0.03", "Ir 0.83 -0.92 0.03"], "nearest_slab_atoms_ang": ["H 0.04 0.39 1.23", "O 1.56 -2.63 0.17", "O -2.06 -0.57 -0.56", "O -0.10 2.80 0.20", "O -1.97 1.96 -1.54", "H 0.72 2.80 0.70", "Hf -0.77 -1.28 -2.15", "Hf 0.00 2.61 -2.00", "Hf 2.42 0.28 -1.90", "O 0.39 0.63 -2.71", "Hf -3.47 0.38 -1.68", "Hf 2.29 -3.36 -1.56", "O 3.34 -1.62 -1.96"]}}, "states_in_HSE06+D3(BJ)": {"lowest": {"moment_of_the_cell_muB": 2.0, "highest_filled_and_lowest_empty_level_on_the_mesh_from_the_vacuum_eV": [-5.84, -3.63]}, "clean slab": {"band_edges_from_the_vacuum_on_a_2x2_mesh_through_Gamma_eV": [-7.74, -1.76]}}, "lone_adatom": {"binding_against_the_free_atom_eV": {"r²SCAN+rVV10": 4.19, "PBEsol": 4.71, "rev-vdW-DF2": 4.22, "HSE06+D3(BJ)": 3.85}, "in_r²SCAN+rVV10": {"each_atom's_nearest_in_the_slab_ang": ["H 1.57, O 1.97, O 2.00, O 2.26"], "heights_over_the_clean_slab's_highest_atom_but_H_ang": [0.14], "slab_bonds_parted": {"H–O": 1}, "largest_move_of_a_slab_atom_but_H_ang": 1.08, "bader_charge_e": 0.55, "atoms'_Hirshfeld_moments_muB": [0.8], "moment_of_the_cell_muB": 1.0, "highest_filled_and_lowest_empty_level_on_the_mesh_from_the_vacuum_eV": [-5.3, -3.83]}}, "free_atom's_unpaired_electrons": {"r²SCAN+rVV10": 3.0, "PBEsol": 3.0, "rev-vdW-DF2": 3.0, "HSE06+D3(BJ)": 3.0}, "bulk_metal_cohesive_energy_eV": {"r²SCAN+rVV10": 7.58, "PBEsol": 8.38, "rev-vdW-DF2": 7.71}, "clean_slab_in_r²SCAN+rVV10": {"band_edges_from_the_vacuum_on_a_2x2_mesh_through_Gamma_eV": [-7.01, -2.15]}, "notes_on_the_results": {"doubts": ["On the learned potentials, bonds of the slab parted under 59% of the clusters of four that were let down on it. Such structures are many, so a lower one may well have been missed, for the lone adatom too."]}, "run_times": ["relaxations with a learned potential, and not DFT, 3 runs (127 to 128 atoms): 9 to 19 s each on one shared H100.", "search for a cluster's structures on the learned potential PET-MAD-S v1.6.0, 2 runs (127 to 128 atoms): 719 to 1,729 s each on 8 vCPUs (AMD EPYC).", "search for a cluster's structures on the learned potential PET-OMat-S v1.0.0, 2 runs (127 to 128 atoms): 752 to 1,446 s each on 8 vCPUs (AMD EPYC).", "r²SCAN+rVV10 points of a first look at a cluster, in the DFT code, 12 runs (127 to 128 atoms): 264 to 590 s each on 8 vCPUs (AMD EPYC, Intel Xeon).", "r²SCAN+rVV10 points of a first look at a cluster (first steps chosen on PET-MAD-S v1.6.0, corrected to them), in the DFT code, 2 runs (127 to 128 atoms): 371 to 558 s each on 8 vCPUs (AMD EPYC, Intel Xeon).", "r²SCAN+rVV10 points of a first look at a cluster (first steps chosen on PET-OMat-S v1.0.0, corrected to them), in the DFT code, 2 runs (127 to 128 atoms): 281 to 400 s each on 8 vCPUs (AMD EPYC).", "r²SCAN+rVV10 points that relax a cluster, in the DFT code, 3 runs (127 to 128 atoms): 94 to 550 s each on 8 vCPUs (AMD EPYC, Intel Xeon).", "r²SCAN+rVV10 points that relax a cluster (first steps chosen on PET-MAD-S v1.6.0, corrected to them), in the DFT code, 2 runs (127 to 128 atoms): 242 to 821 s each on 8 vCPUs (AMD EPYC, Intel Xeon).", "r²SCAN+rVV10 points that relax a cluster (first steps chosen on PET-OMat-S v1.0.0, corrected to them), in the DFT code, 2 runs (127 to 128 atoms): 546 to 598 s each on 8 vCPUs (Intel Xeon).", "r²SCAN+rVV10 points that relax a cluster, with the search for lower states (first steps chosen on PET-OMat-S v1.0.0, corrected to them), in the DFT code, 2 runs (127 to 128 atoms): 1,090 to 1,220 s each on 16 vCPUs (AMD EPYC, Intel Xeon).", "search for a cluster's structures at the lone adatom's depth, on the learned potential PET-MAD-S v1.6.0, 2 runs (128 atoms): 209 to 260 s each on 16 vCPUs (Intel Xeon).", "search for a cluster's structures at the lone adatom's depth, on the learned potential PET-OMat-S v1.0.0, 2 runs (128 atoms): 190 to 264 s each on 16 vCPUs (AMD EPYC, Intel Xeon).", "r²SCAN+rVV10 points of a first look at a cluster (first steps chosen on PET-MAD-S v1.6.0, corrected to them), in the DFT code, 3 runs (128 atoms): 28 to 37 s each on one H100.", "r²SCAN+rVV10 points of a first look at a cluster (first steps chosen on PET-OMat-S v1.0.0, corrected to them), in the DFT code, 4 runs (128 atoms): 28 to 36 s each on one H100.", "r²SCAN+rVV10 points that relax a cluster (first steps chosen on PET-MAD-S v1.6.0, corrected to them), in the DFT code, 3 runs (128 atoms): 24 to 49 s each on one H100.", "r²SCAN+rVV10 points that relax a cluster, with the search for lower states (first steps chosen on PET-MAD-S v1.6.0, corrected to them), in the DFT code, 2 runs (128 atoms): 51 to 55 s each on one H100.", "r²SCAN+rVV10 points that relax a cluster (first steps chosen on PET-OMat-S v1.0.0, corrected to them), in the DFT code (128 atoms): 40 s on one H100.", "PBEsol points that relax a cluster, with the search for lower states (first steps chosen on PET-MAD-S v1.6.0, corrected to them), in the DFT code (128 atoms): 57 s on one H100.", "rev-vdW-DF2 points that relax a cluster, with the search for lower states (first steps chosen on PET-MAD-S v1.6.0, corrected to them), in the DFT code (128 atoms): 66 s on one H100.", "HSE06+D3(BJ) single point of a cluster on its slab, with the search for lower states, in the DFT code, 2 runs (127 to 128 atoms): 120 to 131 s each on one H100.", "r²SCAN+rVV10 single points of a cluster lifted off its slab, with the search for lower states, in the DFT code (2 atoms): 29 s on one H100.", "r²SCAN+rVV10 relaxation of a clean slab (126 atoms): 1,119 s on 16 vCPUs (Intel Xeon).", "test of whether clusters break a slab's bonds, on the learned potential PET-MAD-S v1.6.0 (130 atoms): 538 s on 4 vCPUs (AMD EPYC).", "test of whether clusters break a slab's bonds, on the learned potential PET-OMat-S v1.0.0 (130 atoms): 571 s on 4 vCPUs (AMD EPYC).", "drawing of a cluster's random starts, 5 runs (127 to 129 atoms): 2 s each on 4 vCPUs (AMD EPYC, Intel Xeon).", "r²SCAN+rVV10 points that relax a cluster, with the search for lower states (first steps chosen on PET-MAD-S v1.6.0, corrected to them), in the DFT code (127 atoms): 2,226 s on 16 vCPUs (Intel Xeon).", "PBEsol relaxation of a clean slab, 2 runs (126 atoms): 166 to 484 s each on 16 vCPUs (Intel Xeon).", "PBEsol points that relax a cluster, with the search for lower states (first steps chosen on PET-MAD-S v1.6.0, corrected to them), in the DFT code (127 atoms): 1,549 s on 16 vCPUs (Intel Xeon).", "rev-vdW-DF2 relaxation of a clean slab, 2 runs (126 atoms): 266 to 363 s each on 16 vCPUs (Intel Xeon).", "rev-vdW-DF2 points that relax a cluster, with the search for lower states (first steps chosen on PET-MAD-S v1.6.0, corrected to them), in the DFT code (127 atoms): 668 s on 16 vCPUs (Intel Xeon).", "HSE06+D3(BJ) single point of a cluster on its slab, with the search for lower states, in the DFT code (127 atoms): 110 s on one H200.", "r²SCAN+rVV10 points that relax a cluster, with the search for lower states, in the DFT code (127 atoms): 44 s on one H100.", "PBEsol points that relax a cluster, with the search for lower states, in the DFT code (127 atoms): 52 s on one H100.", "rev-vdW-DF2 points that relax a cluster, with the search for lower states, in the DFT code (127 atoms): 40 s on one H100.", "r²SCAN+rVV10 single point of a clean slab, with the search for lower states, in the DFT code (126 atoms): 700 s on 16 vCPUs (Intel Xeon).", "r²SCAN+rVV10 states of a free atom in the DFT code (1 atoms): 242 s on 8 vCPUs (AMD EPYC).", "r²SCAN+rVV10 relaxation of a bulk metal in the DFT code (1 atoms): 12 s on 8 vCPUs (AMD EPYC).", "r²SCAN+rVV10 single point of a clean slab, for its band edges, in the DFT code (126 atoms): 10 s on one H200.", "PBEsol single point of a clean slab, with the search for lower states, in the DFT code (126 atoms): 386 s on 16 vCPUs (Intel Xeon).", "PBEsol states of a free atom in the DFT code (1 atoms): 33 s on 8 vCPUs (AMD EPYC).", "PBEsol relaxation of a bulk metal in the DFT code (1 atoms): 8 s on 8 vCPUs (AMD EPYC).", "rev-vdW-DF2 single point of a clean slab, with the search for lower states, in the DFT code (126 atoms): 333 s on 16 vCPUs (Intel Xeon).", "rev-vdW-DF2 states of a free atom in the DFT code (1 atoms): 81 s on 8 vCPUs (AMD EPYC).", "rev-vdW-DF2 relaxation of a bulk metal in the DFT code (1 atoms): 10 s on 8 vCPUs (AMD EPYC).", "HSE06+D3(BJ) single point of a clean slab, with the search for lower states, in the DFT code (126 atoms): 95 s on one H200.", "HSE06+D3(BJ) states of a free atom in the DFT code (1 atoms): 86 s on 8 vCPUs (AMD EPYC).", "HSE06+D3(BJ) single point of a clean slab, for its band edges, in the DFT code (126 atoms): 20 s on one H200."]}